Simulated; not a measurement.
{"material": "amorphous Si₆₃Mg₃₇ oxynitride with 21% N", "family": "silicate, aluminate and oxynitride glasses", "design": {"Al": 0, "Mg": 37, "Sr": 0, "La": 0, "Y": 0, "Sc": 0, "Ta": 0, "Ti": 0, "nitrogen": 21}, "nominal_atomic_percent": {"Si": 25.45, "Mg": 14.95, "O": 47.08, "N": 12.52}, "method": "One small cell of this glass, which a learned potential quenched from the melt. r²SCAN in the DFT code relaxed the atoms without spin, in a cell whose volume the potential had set, and HSE06 was run on the result. A gap lies between a cell's highest filled and lowest empty levels at Γ, so tail and defect states count. The formation energy is from the elements' crystals and O₂ and N₂ molecules, with no correction. The quench is many orders of magnitude faster than any real melt's, and the glass has no hydrogen or pores, so a deposited film may be denser or lighter. This composition may crystallise, unmix or lose nitrogen when it is really melted.", "check_against_measurements": "None of these values has been checked against measurements.", "atoms_in_the_cell": {"Mg": 12, "N": 10, "O": 39, "Si": 21}, "shows_crystalline_order": false, "formation_energy_ev_per_atom": -2.498, "r2scan_gap_ev": 3.526, "hse06_gap_ev": 4.484, "relaxation": {"converged": true, "steps": 9, "energy_change_ev": -0.11, "largest_force_left_ev_per_angstrom": 0.03}, "structure_from_the_learned_potential": {"cubic_cell_side_angstrom": 10.084, "positions_angstrom": {"Mg": [[6.035, 2.718, 2.403], [0.544, 8.6, 4.717], [8.139, 5.633, 3.043], [3.657, 4.342, 1.82], [8.198, 8.972, 7.314], [7.849, 1.098, 4.788], [4.572, 9.57, 9.852], [4.192, 6.044, 5.383], [2.669, 2.876, 9.007], [1.056, 1.706, 6.712], [3.063, 7.275, 7.995], [5.071, 2.362, 6.631]], "N": [[0.126, 4.265, 2.575], [7.867, 9.559, 0.991], [2.742, 9.941, 0.613], [0.327, 5.076, 5.626], [8.763, 7.029, 1.686], [9.701, 7.718, 6.555], [2.629, 4.821, 3.874], [7.879, 6.381, 4.952], [0.776, 8.914, 2.53], [5.392, 7.141, 4.078]], "O": [[4.441, 0.369, 5.64], [5.224, 3.477, 0.813], [4.918, 6.26, 1.525], [3.211, 7.937, 2.522], [6.604, 8.716, 6.085], [1.504, 8.57, 8.568], [1.655, 3.554, 7.488], [7.894, 0.986, 8.96], [4.188, 7.684, 9.52], [1.675, 10.028, 5.558], [2.035, 1.099, 8.375], [2.731, 2.214, 5.137], [3.052, 0.279, 3.287], [7.166, 3.781, 9.079], [5.33, 9.897, 8.069], [2.105, 3.963, 0.553], [6.701, 1.007, 3.035], [8.899, 2.07, 1.243], [4.312, 2.985, 3.143], [5.551, 8.859, 1.93], [7.566, 8.856, 3.76], [6.761, 7.265, 9.931], [4.147, 7.946, 6.541], [4.62, 2.867, 8.452], [8.517, 5.431, 7.524], [9.306, 2.002, 3.946], [6.958, 1.945, 6.458], [5.12, 5.35, 9.096], [0.108, 0.28, 9.887], [1.136, 6.326, 1.119], [0.535, 6.656, 3.655], [9.179, 2.916, 7.793], [2.827, 5.818, 6.71], [9.05, 0.575, 6.625], [4.64, 3.982, 5.561], [7.621, 3.771, 2.797], [9.041, 8.0, 9.093], [9.605, 4.49, 9.922], [0.949, 6.095, 8.228]], "Si": [[1.462, 5.043, 6.964], [0.975, 5.081, 3.981], [9.072, 6.133, 6.099], [5.564, 3.795, 9.373], [9.041, 2.934, 2.682], [1.635, 10.044, 9.447], [8.141, 7.914, 0.439], [8.655, 4.242, 8.621], [8.172, 1.667, 7.491], [8.75, 0.76, 0.291], [6.941, 9.629, 2.431], [4.754, 7.548, 2.607], [6.845, 7.67, 4.722], [2.96, 0.589, 4.85], [3.555, 3.518, 4.445], [0.716, 4.74, 0.951], [2.368, 9.333, 2.164], [0.254, 7.574, 8.123], [5.277, 6.643, 10.024], [5.066, 9.234, 6.648], [0.289, 7.354, 2.137]]}}, "structure_relaxed_by_dft": {"cubic_cell_side_angstrom": 10.084, "positions_angstrom": {"Mg": [[5.999, 2.749, 2.372], [0.646, 8.539, 4.724], [8.12, 5.612, 3.02], [3.541, 4.258, 1.841], [8.267, 9.017, 7.313], [7.821, 1.096, 4.73], [4.584, 9.578, 9.873], [4.226, 6.038, 5.42], [2.623, 2.863, 8.978], [1.095, 1.586, 6.67], [3.097, 7.213, 8.032], [5.083, 2.338, 6.629]], "N": [[0.084, 4.285, 2.573], [7.892, 9.556, 0.98], [2.747, 9.958, 0.612], [0.3, 5.08, 5.627], [8.762, 7.043, 1.717], [9.73, 7.729, 6.554], [2.605, 4.778, 3.886], [7.904, 6.415, 4.922], [0.803, 8.921, 2.541], [5.397, 7.18, 4.099]], "O": [[4.482, 0.335, 5.664], [5.13, 3.467, 0.794], [4.976, 6.262, 1.548], [3.236, 7.933, 2.491], [6.641, 8.706, 6.129], [1.51, 8.539, 8.582], [1.634, 3.503, 7.429], [7.911, 1.007, 8.941], [4.199, 7.712, 9.553], [1.744, 9.967, 5.557], [2.06, 1.061, 8.35], [2.764, 2.17, 5.172], [3.098, 0.259, 3.29], [7.095, 3.844, 9.103], [5.334, 9.904, 8.098], [2.022, 3.949, 0.52], [6.685, 1.039, 2.969], [8.906, 2.069, 1.234], [4.285, 2.951, 3.148], [5.585, 8.852, 1.913], [7.543, 8.941, 3.79], [6.779, 7.24, 9.921], [4.199, 7.903, 6.593], [4.585, 2.893, 8.418], [8.465, 5.519, 7.543], [9.283, 2.016, 3.937], [6.977, 1.875, 6.455], [5.023, 5.377, 9.106], [0.121, 0.283, 9.871], [1.131, 6.336, 1.122], [0.561, 6.668, 3.667], [9.107, 3.015, 7.79], [2.82, 5.791, 6.701], [9.166, 0.647, 6.667], [4.643, 3.965, 5.559], [7.594, 3.764, 2.755], [9.051, 7.994, 9.088], [9.528, 4.572, 9.926], [0.948, 6.06, 8.222]], "Si": [[1.45, 5.01, 6.941], [0.955, 5.076, 3.981], [9.064, 6.156, 6.095], [5.489, 3.827, 9.366], [9.016, 2.939, 2.67], [1.646, 10.032, 9.443], [8.152, 7.895, 0.442], [8.576, 4.316, 8.631], [8.215, 1.704, 7.481], [8.765, 0.769, 0.28], [6.952, 9.65, 2.41], [4.778, 7.555, 2.615], [6.861, 7.705, 4.726], [3.018, 0.561, 4.854], [3.55, 3.494, 4.461], [0.665, 4.764, 0.946], [2.392, 9.34, 2.161], [0.267, 7.547, 8.131], [5.273, 6.659, 10.05], [5.093, 9.209, 6.69], [0.299, 7.367, 2.154]]}}, "run_times": ["a learned potential's quench at 7 K/ps in LAMMPS, 4 melts to a run, 4 runs (401 atoms): 3,602 to 3,686 s each on 4 vCPUs (Intel Xeon).", "a learned potential's quench of 6 small cells in LAMMPS (79 atoms): 233 s on 4 vCPUs (AMD EPYC).", "r²SCAN relaxation, 6 runs (79 to 82 atoms): 17 to 62 s each on 16 vCPUs (AMD EPYC, Intel Xeon).", "r²SCAN single point, 6 runs (79 to 82 atoms): 5 to 8 s each on 16 vCPUs (AMD EPYC).", "HSE06 single point, 6 runs (79 to 82 atoms): 13 to 15 s each on 16 vCPUs (AMD EPYC)."]}